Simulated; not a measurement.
{"material": "Pca2₁ HfO₂(110) on Cmcm SnSe(111)", "family": "junctions of semiconductors and insulators", "design": {"substrate": "SnSe Cmcm", "film": "HfO2 Pca2_1", "fit": 1}, "method": "One abrupt interface between two stoichiometric slabs in vacuum, at 0 K, with the film strained to the substrate. Indices are on the axes of each space group's standard setting. Each crystal was relaxed beforehand in r²SCAN+rVV10 in VASP. The learned potential PET-MAD ranked its faces and endings, and with D3 chose the arrangement, and but for magnetic metals and some other magnets set the film's thinning and inner displacements and each slab's far face, which DFT holds as they are. r²SCAN+rVV10 in our DFT code (PAW, 480 eV, dipole correction) relaxed up to 6 Å on each side of the interface, and the same atoms of each slab alone, for up to three pairs of endings. The values are those of the pair with the highest work of separation less the cost of its two cuts, which is the potential's less what the bare slabs gain in DFT. Band edges are those of the unstrained bulk crystals in HSE06, plus any spin–orbit shift from r²SCAN in VASP, lined up by the atoms' potentials in each slab's middle, and followed to the interface along any field there.", "check_against_measurements": {"summary": "The valence offsets were compared with published measurements on 103 pairs, whatever face was measured, and the conduction offsets on 40, many of them derived from measured gaps. They were 0.91 and 0.93 eV off (root mean square). Half of the valence offsets were within 0.38 eV, but 19 missed by over 1 eV, and the worst by 3.9 eV. Sorted afterwards, those with a face that is said to be made neutral by a partly filled plane, or with a warning of a field, did no better than predicting no change, and those with a gap of over 6 eV were about 1.2 eV off. The work and the dipole are unchecked. About a fifth of the library was added after this comparison: most of its magnets, ordered alloys and semimetals, every crystal of over 24 atoms, and those with Pr, Nd or a noble gas.", "properties": {"valence offset": {"bar": "missed, with a mean error in a change of 0.92 eV, against a bar of 0.35 and 1.76 for predicting no change", "least_change_taken_as_resolved": "0.95 eV"}, "conduction offset": {"bar": "missed, with a mean error in a change of 0.70 eV, against a bar of 0.35 and 1.42 for predicting no change", "least_change_taken_as_resolved": "0.95 eV"}}}, "known_limit": "Our DFT code often warns that a k-mesh, which is shifted off Γ, lacks the crystal's symmetry. For 107 bulk crystals with that warning, the HSE06 gaps were within 0.1 eV of VASP's. Its effect on the slabs is untested.", "warnings": ["Nothing tests how far the two crystals would react in time, or whether this interface could be grown. Other faces, endings or oxygen contents can give very different values."], "caution": "Some of these results are doubtful; see the notes after them.", "substrate": {"formula": "SnSe", "space_group": "Cmcm", "lattice_lengths_A": [4.255, 11.738, 4.228], "face": "(111)", "cells_in_the_ending": 1, "outer_planes_before_relaxing": "SnSe, SnSe at 0.7 Å, SnSe at 2.9 Å", "on_the_relaxed_bare_face": "each element's outermost atom lies at a depth of 0.0 Å for Se and 0.1 Å for Sn", "hse06_gap_eV": 0.49, "r2scan_rvv10_gap_without_spin_orbit_coupling_eV": 0.32, "spin_orbit_coupling_included": true, "bare_ionisation_energy_eV": 4.62, "bare_electron_affinity_eV": 4.13}, "film": {"formula": "HfO2", "space_group": "Pca2_1", "lattice_lengths_A": [5.223, 5.015, 5.037], "face": "(110)", "cells_in_the_ending": 1, "outer_planes_before_relaxing": "HfO₃, Hf at 0.4 Å, O at 0.9 Å, O at 1.3 Å", "on_the_relaxed_bare_face": "each element's outermost atom lies at a depth of 0.0 Å for O and 0.5 Å for Hf", "note": "The lattice lengths are the unstrained crystal's, and the bare levels the strained film's.", "hse06_gap_eV": 6.04, "r2scan_rvv10_gap_without_spin_orbit_coupling_eV": 4.95, "spin_orbit_coupling_included": true, "bare_ionisation_energy_eV": 7.01, "bare_electron_affinity_eV": 0.97}, "fit": "2 cells of HfO₂(110) on 2 of SnSe(111), with [1-10] along [11-2], in 72.7 Å² and 184 atoms; the film is strained by +4.6% and −4.7% in the plane and +0.3% along its normal", "values": {"valence_offset_eV": -3.62, "conduction_offset_eV": 1.93, "work_of_separation_J_per_m2": 1.47, "shortest_distance_across_A": 2.17, "interface_dipole_eV": -1.24, "alignment": "straddling (type I), with the lower conduction edge in SnSe and the higher valence edge in SnSe"}, "standard_errors": {}, "definitions": {"valence_offset_eV": "The film's valence edge less the substrate's.", "conduction_offset_eV": "The film's conduction edge less the substrate's.", "work_of_separation_J_per_m2": "The energy to part the interface into two relaxed slabs, with the film still strained.", "shortest_distance_across_A": "The shortest distance between an atom of the substrate and one of the film.", "interface_dipole_eV": "How far joining raises the film's levels against the substrate's, from where a common vacuum level puts them."}, "search": ["the learned potential PET-MAD, with D3's dispersion, relaxed 32 placings of 2 pairs of endings, and has a work of separation of 1.49 J/m² for this one", "SnSe ends, before relaxing and in one cell of its face, in SnSe, SnSe at 0.7 Å, SnSe at 2.9 Å", "HfO₂ ends, before relaxing and in one cell of its face, in HfO₃, Hf at 0.4 Å, O at 0.9 Å, O at 1.3 Å"], "other_endings": ["in the same DFT with HfO₂ ending in O, Hf₂O at 0.6 Å, O₂ at 0.9 Å, HfO₃ at 2.4 Å, which ranks 0.49 J/m² behind: valence offset −3.13 eV, conduction offset +2.42 eV, dipole −0.49 eV and work of separation 1.15 J/m², with a bare ionisation energy of 7.26 eV for HfO₂ and O–Sn nearest across (its joined cell's furthest atom, of O, moved 0.79 Å; less sure, for a field in a slab)"], "bonding": "shortest distance across 2.17 Å (O–Sn, the film's atom first); contacts within 1.17 times their covalent radii and 0.7 Å of both atoms' shortest: O–Sn 5.5 per nm² at 2.17–2.34 Å, Hf–Se 5.5 per nm² at 2.64–2.79 Å", "structure": {"cell_A": [[4.49, 6.057, 0.0], [-7.508, 6.057, 0.0], [0.0, 0.0, 53.76]], "symbols": "Sn Se Se Sn Sn Se Se Sn Sn Se Se Sn Sn Se Se Sn Sn Se Se Sn Sn Se Se Sn Sn Se Se Sn Sn Se Se Sn Sn Se Se Sn Sn Se Se Sn Sn Se Se Sn Sn Se Se Sn Sn Se Se Sn Sn Se Se Sn Sn Se Se Sn Sn Se Se Sn O O O Hf Hf O O Hf Hf O O O O O O Hf Hf O O Hf Hf O O O O O O Hf Hf O O Hf Hf O O O O O O Hf Hf O O Hf Hf O O O O O O Hf Hf O O Hf Hf O O O O O O Hf Hf O O Hf Hf O O O O O O Hf Hf O O Hf Hf O O O O O O Hf Hf O O Hf Hf O O O O O O Hf Hf O O Hf Hf O O O O O O Hf Hf O O Hf Hf O O O", "substrate_atoms": 64, "positions_from_the_learned_potential_A": [[-2.3, 6.63, 7.06], [-5.47, 6.88, 7.0], [-2.4, 9.32, 7.58], [1.93, 3.4, 7.69], [0.67, 6.08, 9.71], [-2.49, 6.29, 9.81], [-5.5, 8.69, 10.39], [-2.38, 9.01, 10.36], [3.65, 5.31, 12.74], [0.65, 5.55, 12.8], [-2.35, 7.93, 13.41], [-5.35, 8.17, 13.47], [0.67, 4.57, 15.65], [-3.84, 10.86, 15.71], [-5.33, 7.19, 16.32], [-2.33, 7.43, 16.38], [-3.82, 9.88, 18.56], [0.69, 4.06, 18.62], [-2.31, 6.45, 19.22], [-5.31, 6.69, 19.29], [0.71, 3.08, 21.46], [-3.8, 9.38, 21.52], [0.71, 5.71, 22.13], [3.71, 5.94, 22.19], [-3.93, 8.48, 24.27], [0.85, 2.63, 24.36], [-3.68, 11.05, 25.02], [0.58, 5.25, 25.0], [-6.26, 7.5, 28.2], [-3.6, 8.03, 27.7], [0.75, 4.3, 27.73], [-4.07, 10.69, 28.16], [3.7, 6.63, 7.06], [0.53, 6.88, 7.0], [-0.89, 3.26, 7.58], [-4.07, 3.4, 7.69], [-5.32, 6.08, 9.71], [3.51, 6.29, 9.81], [0.5, 8.69, 10.39], [-0.87, 2.95, 10.36], [-2.35, 5.31, 12.74], [-5.35, 5.55, 12.8], [-0.84, 1.88, 13.41], [0.65, 8.17, 13.47], [-5.33, 4.57, 15.65], [-2.33, 4.81, 15.71], [0.67, 7.19, 16.32], [-0.82, 1.37, 16.38], [-2.31, 3.83, 18.56], [-0.82, 10.12, 18.62], [3.69, 6.45, 19.22], [0.69, 6.69, 19.29], [-0.8, 9.14, 21.46], [-2.29, 3.32, 21.52], [-5.29, 5.71, 22.13], [-2.29, 5.94, 22.19], [-2.42, 2.39, 24.26], [-0.66, 8.69, 24.36], [-2.16, 4.97, 24.98], [-5.42, 5.24, 25.01], [-0.61, 7.44, 27.87], [2.24, 7.84, 27.8], [-0.7, 10.22, 27.83], [-2.34, 4.48, 28.1], [1.83, 4.16, 46.76], [-1.34, 3.11, 46.74], [-0.15, 5.66, 46.5], [-3.8, 10.8, 46.31], [-5.79, 7.96, 46.31], [-0.13, 0.69, 46.14], [1.64, 6.99, 45.48], [0.89, 4.91, 44.96], [-1.26, 2.08, 44.97], [0.81, 2.81, 44.67], [2.95, 4.81, 44.53], [-1.16, 4.24, 44.53], [-0.5, 1.05, 43.19], [0.77, 5.87, 43.13], [-2.47, 2.45, 43.01], [-6.04, 7.77, 42.85], [-3.66, 10.89, 42.71], [2.1, 3.59, 42.23], [-0.69, 3.85, 41.82], [-1.42, 1.82, 41.31], [0.89, 4.97, 41.19], [2.98, 5.75, 41.07], [0.62, 1.6, 40.95], [1.02, 7.12, 40.92], [1.66, 3.96, 39.53], [-1.56, 2.72, 39.49], [-0.32, 5.35, 39.38], [-3.85, 10.69, 39.24], [-6.03, 7.73, 39.13], [-0.24, 0.44, 38.61], [1.46, 6.75, 38.19], [0.74, 4.72, 37.68], [-1.45, 1.82, 37.56], [0.65, 2.6, 37.44], [2.77, 4.5, 37.33], [-1.32, 3.97, 37.29], [-0.68, 0.81, 35.9], [0.59, 5.63, 35.86], [-2.66, 2.2, 35.76], [-6.19, 7.54, 35.61], [-3.88, 10.63, 35.5], [1.91, 3.35, 34.98], [-0.89, 3.61, 34.54], [-1.61, 1.55, 34.09], [0.71, 4.74, 33.96], [2.82, 5.5, 33.8], [0.41, 1.36, 33.68], [0.85, 6.89, 33.63], [1.48, 3.71, 32.28], [-1.81, 2.48, 32.26], [-0.46, 5.15, 32.16], [-4.01, 10.43, 31.95], [-6.19, 7.48, 31.89], [4.02, 6.24, 31.25], [1.27, 6.47, 30.77], [0.6, 4.42, 30.48], [-1.61, 1.68, 30.42], [0.41, 2.33, 30.3], [2.59, 4.07, 30.09], [-1.45, 3.83, 30.1], [-1.92, 7.19, 46.76], [-5.1, 6.14, 46.74], [-3.9, 8.69, 46.5], [-0.04, 7.77, 46.31], [-2.03, 4.93, 46.31], [-3.88, 3.72, 46.14], [-2.11, 10.02, 45.48], [-2.87, 7.94, 44.96], [-5.01, 5.11, 44.97], [-2.95, 5.84, 44.67], [-0.8, 7.84, 44.53], [-4.91, 7.27, 44.53], [-4.26, 4.07, 43.19], [-2.98, 8.9, 43.13], [-6.22, 5.48, 43.01], [-2.28, 4.75, 42.85], [0.09, 7.86, 42.71], [-1.66, 6.62, 42.23], [-4.45, 6.88, 41.82], [-5.17, 4.84, 41.31], [-2.87, 8.0, 41.19], [-0.77, 8.78, 41.07], [-3.14, 4.63, 40.95], [-2.74, 10.15, 40.92], [-2.1, 6.99, 39.53], [-5.32, 5.75, 39.49], [-4.08, 8.38, 39.38], [-0.1, 7.66, 39.24], [-2.28, 4.7, 39.13], [-4.0, 3.47, 38.61], [-2.3, 9.78, 38.19], [-3.02, 7.75, 37.68], [-5.2, 4.85, 37.56], [-3.11, 5.63, 37.44], [-0.98, 7.53, 37.33], [-5.07, 7.0, 37.29], [-4.43, 3.84, 35.9], [-3.17, 8.66, 35.86], [-6.41, 5.23, 35.76], [-2.43, 4.51, 35.61], [-0.13, 7.6, 35.5], [-1.83, 6.38, 34.96], [-4.64, 6.65, 34.54], [-5.37, 4.57, 34.09], [-3.04, 7.76, 33.94], [-0.92, 8.54, 33.8], [-3.34, 4.43, 33.68], [-2.92, 9.89, 33.65], [-2.22, 6.82, 32.23], [-5.6, 5.49, 32.27], [-4.24, 8.13, 32.13], [-0.25, 7.4, 31.9], [-2.4, 4.51, 31.9], [0.37, 9.26, 31.25], [-2.46, 9.55, 30.81], [-3.2, 7.51, 30.41], [-5.29, 4.65, 30.43], [-3.33, 5.45, 30.38], [-1.2, 7.26, 29.94], [-5.28, 6.76, 30.04]], "relaxed_positions_A": [[-2.3, 6.63, 7.06], [-5.47, 6.88, 7.0], [-2.4, 9.32, 7.58], [1.93, 3.4, 7.69], [0.67, 6.08, 9.71], [-2.49, 6.29, 9.81], [-5.5, 8.69, 10.39], [-2.38, 9.01, 10.36], [3.65, 5.31, 12.74], [0.65, 5.55, 12.8], [-2.35, 7.93, 13.41], [-5.35, 8.17, 13.47], [0.67, 4.57, 15.65], [-3.84, 10.86, 15.71], [-5.33, 7.19, 16.32], [-2.33, 7.43, 16.38], [-3.82, 9.88, 18.56], [0.69, 4.06, 18.62], [-2.31, 6.45, 19.22], [-5.31, 6.69, 19.29], [0.71, 3.08, 21.46], [-3.8, 9.38, 21.52], [0.71, 5.71, 22.13], [3.71, 5.94, 22.19], [-3.93, 8.47, 24.27], [0.81, 2.61, 24.37], [-3.71, 11.04, 25.05], [0.61, 5.24, 24.99], [-6.27, 7.45, 28.16], [-3.59, 8.01, 27.72], [0.76, 4.23, 27.75], [-4.05, 10.68, 28.17], [3.7, 6.63, 7.06], [0.53, 6.88, 7.0], [-0.89, 3.26, 7.58], [-4.07, 3.4, 7.69], [-5.32, 6.08, 9.71], [3.51, 6.29, 9.81], [0.5, 8.69, 10.39], [-0.87, 2.95, 10.36], [-2.35, 5.31, 12.74], [-5.35, 5.55, 12.8], [-0.84, 1.88, 13.41], [0.65, 8.17, 13.47], [-5.33, 4.57, 15.65], [-2.33, 4.81, 15.71], [0.67, 7.19, 16.32], [-0.82, 1.37, 16.38], [-2.31, 3.83, 18.56], [-0.82, 10.12, 18.62], [3.69, 6.45, 19.22], [0.69, 6.69, 19.29], [-0.8, 9.14, 21.46], [-2.29, 3.32, 21.52], [-5.29, 5.71, 22.13], [-2.29, 5.94, 22.19], [-2.41, 2.38, 24.24], [-0.7, 8.67, 24.37], [-2.19, 4.95, 25.0], [-5.4, 5.23, 25.0], [-0.64, 7.39, 27.89], [2.26, 7.79, 27.81], [-0.65, 10.17, 27.86], [-2.28, 4.44, 28.02], [1.82, 4.16, 46.78], [-1.35, 3.11, 46.76], [-0.16, 5.66, 46.52], [-3.8, 10.8, 46.33], [-5.79, 7.95, 46.33], [-0.13, 0.69, 46.16], [1.63, 6.99, 45.5], [0.88, 4.91, 44.99], [-1.26, 2.08, 45.0], [0.8, 2.81, 44.69], [2.95, 4.81, 44.56], [-1.16, 4.24, 44.56], [-0.51, 1.04, 43.22], [0.76, 5.87, 43.15], [-2.48, 2.45, 43.03], [-6.04, 7.77, 42.87], [-3.67, 10.89, 42.74], [2.09, 3.59, 42.26], [-0.7, 3.84, 41.84], [-1.42, 1.81, 41.33], [0.88, 4.97, 41.21], [2.98, 5.75, 41.09], [0.61, 1.6, 40.98], [1.01, 7.12, 40.94], [1.65, 3.96, 39.55], [-1.57, 2.72, 39.51], [-0.33, 5.35, 39.41], [-3.86, 10.69, 39.27], [-6.04, 7.72, 39.15], [-0.25, 0.44, 38.63], [1.45, 6.75, 38.22], [0.73, 4.72, 37.7], [-1.46, 1.82, 37.58], [0.64, 2.6, 37.47], [2.76, 4.5, 37.35], [-1.33, 3.97, 37.32], [-0.68, 0.81, 35.92], [0.58, 5.63, 35.88], [-2.67, 2.2, 35.78], [-6.19, 7.54, 35.64], [-3.89, 10.63, 35.53], [1.91, 3.34, 35.01], [-0.88, 3.6, 34.58], [-1.62, 1.55, 34.1], [0.7, 4.74, 33.97], [2.81, 5.5, 33.84], [0.41, 1.34, 33.71], [0.84, 6.88, 33.66], [1.49, 3.71, 32.31], [-1.81, 2.46, 32.29], [-0.47, 5.13, 32.19], [-4.02, 10.42, 31.96], [-6.2, 7.46, 31.91], [4.01, 6.23, 31.28], [1.27, 6.46, 30.81], [0.59, 4.41, 30.5], [-1.61, 1.68, 30.44], [0.39, 2.33, 30.35], [2.6, 4.05, 30.12], [-1.47, 3.82, 30.13], [-1.93, 7.19, 46.78], [-5.1, 6.14, 46.76], [-3.91, 8.69, 46.52], [-0.05, 7.77, 46.33], [-2.04, 4.93, 46.33], [-3.89, 3.72, 46.16], [-2.12, 10.02, 45.5], [-2.88, 7.94, 44.99], [-5.02, 5.11, 45.0], [-2.95, 5.83, 44.69], [-0.81, 7.84, 44.56], [-4.92, 7.27, 44.56], [-4.27, 4.07, 43.22], [-2.99, 8.9, 43.15], [-6.23, 5.48, 43.03], [-2.29, 4.74, 42.87], [0.08, 7.86, 42.74], [-1.67, 6.62, 42.26], [-4.46, 6.87, 41.84], [-5.18, 4.84, 41.33], [-2.87, 8.0, 41.21], [-0.78, 8.78, 41.09], [-3.14, 4.62, 40.98], [-2.75, 10.15, 40.94], [-2.1, 6.99, 39.55], [-5.33, 5.75, 39.51], [-4.08, 8.38, 39.41], [-0.1, 7.66, 39.27], [-2.29, 4.7, 39.15], [-4.0, 3.47, 38.63], [-2.3, 9.78, 38.22], [-3.03, 7.75, 37.7], [-5.21, 4.85, 37.58], [-3.11, 5.63, 37.47], [-0.99, 7.53, 37.35], [-5.08, 7.0, 37.32], [-4.44, 3.84, 35.92], [-3.17, 8.65, 35.88], [-6.42, 5.23, 35.78], [-2.44, 4.51, 35.64], [-0.13, 7.6, 35.53], [-1.83, 6.36, 34.99], [-4.63, 6.63, 34.59], [-5.37, 4.57, 34.11], [-3.05, 7.76, 33.96], [-0.93, 8.54, 33.84], [-3.34, 4.4, 33.71], [-2.93, 9.88, 33.68], [-2.22, 6.81, 32.28], [-5.61, 5.47, 32.3], [-4.25, 8.1, 32.16], [-0.26, 7.39, 31.91], [-2.4, 4.5, 31.93], [0.36, 9.24, 31.27], [-2.45, 9.52, 30.86], [-3.21, 7.5, 30.44], [-5.29, 4.64, 30.45], [-3.35, 5.45, 30.45], [-1.2, 7.22, 29.98], [-5.32, 6.75, 30.06]], "largest_force_eV_per_A": 0.029}, "notes_on_the_results": {"warnings": ["The slab of HfO₂ carries a field, by which its levels are put 0.21 eV lower at the interface than in its middle. The values are less sure for that."]}, "run_times": ["structure search with the learned potential PET-MAD and D3 (184 atoms): 510 s on 16 vCPUs (AMD EPYC).", "r²SCAN+rVV10 potentials and edges of a bulk crystal in our DFT code, 2 runs (4 to 12 atoms): 6 to 10 s each on 16 vCPUs (AMD EPYC, Intel Xeon).", "HSE06 band edges of a bulk crystal in our DFT code, 2 runs (4 to 12 atoms): 9 to 11 s each on 16 vCPUs (AMD EPYC).", "r²SCAN+rVV10 relaxation of a slab in our DFT code, 5 runs (64 to 184 atoms): 73 to 820 s each on 16 vCPUs (AMD EPYC, Intel Xeon).", "r²SCAN+rVV10 single point of a slab in our DFT code, 5 runs (64 to 184 atoms): 83 to 814 s each on 16 vCPUs (Intel Xeon)."]}